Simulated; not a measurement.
{"material": "P6/mmm NdGa₂(10-11) on P6₃/mmc LaSeF(10-12)", "family": "metals on semiconductors and insulators", "design": {"substrate": "LaSeF", "film": "NdGa2", "fit": 1}, "method": "One abrupt interface between two stoichiometric slabs in vacuum, at 0 K, with the film strained to the substrate. Indices are on the axes of each space group's standard setting. Each crystal was relaxed beforehand in r²SCAN+rVV10 in VASP. The learned potential PET-MAD ranked its faces and endings, and with D3 chose the arrangement, and but for magnetic metals and some other magnets set the film's thinning and inner displacements and each slab's far face, which DFT holds as they are. r²SCAN+rVV10 in our DFT code (PAW, 480 eV, dipole correction) relaxed up to 6 Å on each side of the interface, and the same atoms of each slab alone, for up to three pairs of endings. The values are those of the pair with the highest work of separation less the cost of its two cuts, which is the potential's less what the bare slabs gain in DFT. Band edges are those of the unstrained bulk crystals in HSE06, plus any spin–orbit shift from r²SCAN in VASP, lined up by the atoms' potentials in each slab's middle, and followed to the interface along any field there.", "check_against_measurements": {"summary": "The barriers were compared with published measurements on 249 pairs, whatever face was measured and with a pair's two barriers related by its measured gap, and were 0.45 eV off for electrons and 0.53 for holes (root mean square), with the largest misses on wide gaps. Their differences between two substrates under one metal beat predicting none, though for electrons only narrowly without the gaps of over 5 eV, but those between two metals on one substrate didn't: they were 0.44 eV off against 0.38, though 70% of those measured at 0.2 eV or more had the right sign. The works were compared with those of 62 pairs, mostly from liquid drops on ceramics or glass and then raised by 28% (the median by which the solid metals' calculated surface energies exceed their liquids' measured surface tensions), and were 0.76 J/m² too high on average, most of all on nitrides, SiC and diamond, and their differences were worse than predicting none (1.04 against 0.54 J/m²). The dipole is unchecked. Where two metals' barriers were calculated to differ by 0.65 eV or more, the measured difference was typically a third of that, so a ranking of metals is the calculation's, and may not hold in real contacts. The 25 electron barriers that were calculated at 0.6 eV or less, with 1.5 eV or more for holes, were 0.5 eV too low on average. About a fifth of the library was added after this comparison: most of its magnets, ordered alloys and semimetals, every crystal of over 24 atoms, and those with Pr, Nd or a noble gas. Eleven electron barriers with those metals, seven of them Cr's, were then 0.77 eV off, or 0.43 without Cr on BN, which was 2.2 eV too low. Three more were stopped unfinished.", "properties": {"electron barrier": {"bar": "missed, with an error in a change of substrate of 0.63 eV, against a bar of 0.40 and 1.31 for predicting no change", "least_change_taken_as_resolved": "0.65 eV"}, "hole barrier": {"bar": "missed, with an error in a change of substrate of 0.80 eV, against a bar of 0.40 and 1.71 for predicting no change", "least_change_taken_as_resolved": "0.8 eV"}}, "failed": {"a barrier's change between two metals on one substrate": "an error of 0.44 eV, against a bar of 0.40 and 0.38 for predicting no change", "work of separation": "an error in a change of 1.04 J/m², against a bar of 0.45 and 0.54 for predicting no change"}}, "known_limit": "Against measurements of liquid metals on crystals with a gap, this method's works of separation did worse than predicting no change. They are those of ideal, clean faces, and can be many times the measured ones, above all on diamond, SiC and nitrides.", "warnings": ["The 4f electrons of Nd are held in the core, as for a trivalent atom, by pslibrary's PAW files with an added f projector that was set by agreement with VASP.", "Nothing tests how far the two crystals would react in time, or whether this interface could be grown. Other faces, endings or oxygen contents can give very different values."], "caution": "Some of these results are doubtful; see the notes after them.", "substrate": {"formula": "LaSeF", "space_group": "P6_3/mmc", "lattice_lengths_A": [4.205, 4.205, 8.193], "face": "(10-12)", "cells_in_the_ending": 1, "outer_planes_before_relaxing": "LaF, Se₂ at 0.5 Å, LaF at 0.9 Å, LaF at 2.7 Å", "on_the_relaxed_bare_face": "each element's outermost atom lies at a depth of 0.0 Å for F, 0.5 Å for Se and 0.5 Å for La", "hse06_gap_eV": 2.45, "r2scan_rvv10_gap_without_spin_orbit_coupling_eV": 2.08, "spin_orbit_coupling_included": true, "bare_ionisation_energy_eV": 5.15, "bare_electron_affinity_eV": 2.71}, "film": {"formula": "NdGa2", "space_group": "P6/mmm", "lattice_lengths_A": [4.232, 4.232, 4.293], "face": "(10-11)", "cells_in_the_ending": 1, "outer_planes_before_relaxing": "Ga, Nd at 0.5 Å, Ga at 0.9 Å, Ga at 2.8 Å", "on_the_relaxed_bare_face": "each element's outermost atom lies at a depth of 0.0 Å for Ga and 0.3 Å for Nd", "note": "The lattice lengths are the unstrained crystal's, and the bare levels the strained film's.", "bare_work_function_eV": 3.92}, "fit": "2 cells of NdGa₂(10-11) on 1 of LaSeF(10-12), with [1-210] along [1-210], in 46.1 Å² and 72 atoms; the film is strained by −0.6% and −2.9% in the plane and +1.2% along its normal", "values": {"electron_barrier_eV": 0.12, "hole_barrier_eV": 2.33, "work_of_separation_J_per_m2": 1.12, "shortest_distance_across_A": 2.44, "interface_dipole_eV": 1.1}, "standard_errors": {"electron_barrier_eV": 0.2, "hole_barrier_eV": 0.2, "interface_dipole_eV": 0.2}, "definitions": {"electron_barrier_eV": "The substrate's conduction edge less the Fermi level.", "hole_barrier_eV": "The Fermi level less the substrate's valence edge.", "work_of_separation_J_per_m2": "The energy to part the interface into two relaxed slabs, with the film still strained.", "shortest_distance_across_A": "The shortest distance between an atom of the substrate and one of the film.", "interface_dipole_eV": "How far joining raises the film's levels against the substrate's, from where a common vacuum level puts them.", "standard_errors": "Rough allowances for tied endings, a field in a slab, charge in r²SCAN's bands or a semimetal's gap on the k-mesh. They aren't statistical, and leave out the method's own error."}, "search": ["the learned potential PET-MAD, with D3's dispersion, relaxed 32 placings, and has a work of separation of 1.34 J/m² for this one", "LaSeF ends, before relaxing and in one cell of its face, in LaF, Se₂ at 0.5 Å, LaF at 0.9 Å, LaF at 2.7 Å", "NdGa₂ ends, before relaxing and in one cell of its face, in Ga, Nd at 0.5 Å, Ga at 0.9 Å, Ga at 2.8 Å", "the potential has no spin, and was given La in place of Nd"], "other_endings": [], "bonding": "shortest distance across 2.44 Å (Nd–F, the film's atom first); contacts within 1.17 times their covalent radii and 0.7 Å of both atoms' shortest: Nd–F 2.2 per nm² at 2.44 Å, Nd–Se 8.7 per nm² at 3.12–3.50 Å, Ga–La 8.7 per nm² at 3.31–3.52 Å, Nd–La 2.2 per nm² at 3.50 Å", "structure": {"cell_A": [[4.205, 0.0, 0.0], [0.0, 10.963, 0.0], [0.0, 0.0, 46.08]], "symbols": "La F Se Se La F La F Se Se La F La F Se Se La F La F Se Se La F La F Se Se La F La F Se Se La F La F Se Se La F Ga Nd Ga Ga Nd Ga Ga Nd Ga Ga Nd Ga Ga Nd Ga Ga Nd Ga Ga Nd Ga Ga Nd Ga Ga Nd Ga Ga Nd Ga", "substrate_atoms": 42, "positions_from_the_learned_potential_A": [[0.0, 4.22, 7.61], [2.11, 10.0, 7.1], [4.2, 7.38, 7.79], [2.1, 2.07, 7.57], [0.0, 10.4, 8.06], [2.1, 5.15, 8.04], [2.1, 6.84, 9.89], [0.0, 1.19, 9.87], [2.1, 9.87, 10.4], [4.2, 4.35, 10.46], [2.11, 1.96, 10.84], [0.0, 7.52, 10.93], [4.21, 9.1, 12.69], [2.1, 3.62, 12.69], [4.21, 1.28, 13.14], [2.1, 6.76, 13.14], [0.0, 4.43, 13.59], [2.1, 9.91, 13.59], [2.1, 0.56, 15.41], [4.21, 6.04, 15.41], [2.1, 3.7, 15.86], [4.21, 9.18, 15.86], [2.1, 6.85, 16.32], [0.0, 1.37, 16.32], [4.21, 2.98, 18.13], [2.1, 8.46, 18.13], [4.21, 6.12, 18.58], [2.1, 0.64, 18.58], [0.0, 9.27, 19.04], [2.1, 3.79, 19.04], [2.1, 5.45, 20.83], [0.0, 10.87, 20.84], [2.1, 8.52, 21.35], [4.2, 3.08, 21.27], [2.11, 0.72, 21.68], [0.0, 6.15, 21.92], [0.0, 7.9, 23.65], [2.1, 2.35, 23.55], [4.2, 0.06, 23.97], [2.1, 5.55, 24.39], [0.0, 3.13, 24.3], [2.11, 8.71, 24.53], [2.1, 8.21, 38.98], [4.2, 6.09, 38.76], [4.2, 9.18, 38.14], [2.1, 5.56, 36.46], [2.11, 8.6, 35.73], [4.2, 6.21, 35.33], [4.2, 7.77, 33.4], [2.1, 5.41, 32.93], [2.1, 8.54, 32.46], [4.2, 4.6, 30.54], [0.0, 7.66, 30.32], [2.1, 5.32, 29.44], [2.1, 7.65, 28.15], [4.2, 5.23, 27.1], [4.2, 8.49, 27.18], [4.2, 2.73, 38.98], [2.1, 0.61, 38.76], [2.1, 3.7, 38.14], [4.2, 0.08, 36.46], [0.0, 3.12, 35.73], [2.1, 0.73, 35.33], [2.1, 2.29, 33.4], [4.2, 10.9, 32.93], [4.2, 3.06, 32.46], [2.1, 9.94, 30.22], [2.1, 2.14, 30.04], [4.2, 10.62, 28.96], [4.2, 1.86, 27.68], [2.1, 10.5, 26.21], [2.1, 2.94, 26.99]], "relaxed_positions_A": [[0.0, 4.22, 7.61], [2.11, 10.0, 7.1], [4.2, 7.38, 7.79], [2.1, 2.07, 7.57], [0.0, 10.4, 8.06], [2.1, 5.15, 8.04], [2.1, 6.84, 9.89], [0.0, 1.19, 9.87], [2.1, 9.87, 10.4], [4.2, 4.35, 10.46], [2.11, 1.96, 10.84], [0.0, 7.52, 10.93], [4.21, 9.1, 12.69], [2.1, 3.62, 12.69], [4.21, 1.28, 13.14], [2.1, 6.76, 13.14], [0.0, 4.43, 13.59], [2.1, 9.91, 13.59], [2.1, 0.56, 15.41], [4.21, 6.04, 15.41], [2.1, 3.7, 15.86], [4.21, 9.18, 15.86], [2.1, 6.85, 16.32], [0.0, 1.37, 16.32], [4.21, 2.98, 18.13], [2.1, 8.46, 18.13], [4.21, 6.12, 18.58], [2.1, 0.64, 18.58], [0.0, 9.27, 19.04], [2.1, 3.79, 19.04], [2.1, 5.42, 20.88], [-0.0, 10.87, 20.83], [2.1, 8.52, 21.33], [4.21, 3.07, 21.24], [2.1, 0.69, 21.72], [-0.0, 6.15, 21.91], [-0.0, 7.9, 23.68], [2.1, 2.34, 23.49], [4.2, 0.04, 23.98], [2.1, 5.56, 24.36], [-0.0, 3.09, 24.3], [2.1, 8.73, 24.51], [2.1, 8.13, 38.75], [4.2, 6.01, 38.54], [4.2, 9.1, 37.91], [2.1, 5.48, 36.23], [2.11, 8.52, 35.5], [4.2, 6.12, 35.1], [4.2, 7.69, 33.18], [2.1, 5.33, 32.71], [2.1, 8.46, 32.24], [4.2, 4.56, 30.37], [-0.0, 7.59, 30.18], [2.1, 5.35, 29.35], [2.1, 7.6, 28.04], [4.2, 5.16, 27.13], [4.2, 8.49, 27.11], [4.2, 2.64, 38.75], [2.1, 0.52, 38.54], [2.1, 3.62, 37.91], [4.2, -0.01, 36.23], [0.0, 3.04, 35.5], [2.1, 0.64, 35.1], [2.1, 2.21, 33.18], [4.2, 10.81, 32.71], [4.2, 2.98, 32.24], [2.1, 9.96, 30.17], [2.1, 2.11, 29.9], [4.2, 10.66, 28.96], [4.2, 1.82, 27.58], [2.1, 10.47, 26.22], [2.1, 2.87, 26.85]], "largest_force_eV_per_A": 0.068}, "notes_on_the_results": {"warnings": ["The Fermi level has reached r²SCAN's own conduction band, whose carriers hold it back, so the barriers are less sure. The edges are read just behind the relaxed atoms."]}, "run_times": ["structure search with the learned potential PET-MAD and D3 (72 atoms): 120 s on 16 vCPUs (AMD EPYC).", "r²SCAN+rVV10 potentials and edges of a bulk crystal in our DFT code (6 atoms): 6 s on 16 vCPUs (AMD EPYC).", "HSE06 band edges of a bulk crystal in our DFT code (6 atoms): 10 s on 16 vCPUs (AMD EPYC).", "r²SCAN+rVV10 relaxation of a slab in our DFT code, 3 runs (30 to 72 atoms): 36 to 226 s each on 16 vCPUs (AMD EPYC).", "r²SCAN+rVV10 single point of a slab in our DFT code, 3 runs (30 to 72 atoms): 36 to 217 s each on 16 vCPUs (AMD EPYC)."]}